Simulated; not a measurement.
{"material": "amorphous Si₅₁Al₄₉ oxynitride with 21% N", "family": "silicate, aluminate and oxynitride glasses", "design": {"Al": 49, "Mg": 0, "Sr": 0, "La": 0, "Y": 0, "Sc": 0, "Ta": 0, "Ti": 0, "nitrogen": 21}, "nominal_atomic_percent": {"Si": 19.7, "Al": 18.93, "O": 48.48, "N": 12.89}, "method": "One small cell of this glass, which a learned potential quenched from the melt. r²SCAN in the DFT code relaxed the atoms without spin, in a cell whose volume the potential had set, and HSE06 was run on the result. A gap lies between a cell's highest filled and lowest empty levels at Γ, so tail and defect states count. The formation energy is from the elements' crystals and O₂ and N₂ molecules, with no correction. The quench is many orders of magnitude faster than any real melt's, and the glass has no hydrogen or pores, so a deposited film may be denser or lighter. This composition may crystallise, unmix or lose nitrogen when it is really melted.", "check_against_measurements": "None of these values has been checked against measurements.", "atoms_in_the_cell": {"Al": 15, "N": 11, "O": 38, "Si": 16}, "shows_crystalline_order": false, "formation_energy_ev_per_atom": -2.535, "r2scan_gap_ev": 4.063, "hse06_gap_ev": 5.031, "relaxation": {"converged": true, "steps": 7, "energy_change_ev": -0.078, "largest_force_left_ev_per_angstrom": 0.025}, "structure_from_the_learned_potential": {"cubic_cell_side_angstrom": 9.97, "positions_angstrom": {"Al": [[6.161, 3.197, 2.622], [5.669, 7.655, 0.718], [9.756, 4.953, 8.778], [3.127, 7.294, 9.947], [8.738, 3.775, 5.746], [3.13, 2.604, 6.194], [7.332, 5.706, 1.551], [3.957, 1.814, 1.243], [1.504, 4.668, 0.975], [2.856, 7.578, 2.805], [5.307, 7.037, 7.307], [8.274, 9.794, 1.63], [4.236, 5.134, 2.162], [2.759, 8.263, 6.022], [8.05, 7.914, 8.94]], "N": [[8.609, 6.652, 2.642], [6.551, 2.229, 8.802], [1.444, 9.153, 6.815], [7.888, 5.522, 5.206], [7.284, 3.859, 1.377], [9.869, 2.897, 4.582], [2.642, 3.975, 5.019], [9.272, 7.523, 5.601], [3.661, 0.956, 5.406], [6.996, 3.387, 6.181], [5.032, 5.694, 5.987]], "O": [[7.236, 6.868, 0.193], [2.829, 8.711, 4.206], [2.601, 6.572, 6.029], [1.792, 8.252, 9.347], [0.463, 5.481, 4.265], [9.41, 0.349, 5.424], [3.967, 0.586, 2.707], [1.507, 3.854, 2.482], [4.549, 2.971, 7.11], [4.657, 7.19, 9.019], [6.733, 9.176, 9.208], [0.805, 0.844, 9.113], [6.358, 1.55, 3.038], [9.202, 6.617, 8.322], [5.615, 6.149, 1.811], [9.148, 8.501, 0.715], [0.194, 5.842, 0.567], [3.908, 8.053, 1.418], [5.783, 4.345, 3.858], [6.066, 0.814, 6.714], [4.49, 8.575, 6.579], [1.922, 2.382, 7.405], [7.103, 7.122, 7.367], [7.817, 1.208, 0.548], [2.73, 2.087, 0.147], [4.482, 3.366, 1.9], [1.183, 3.847, 9.386], [5.128, 0.766, 0.54], [9.27, 9.063, 7.938], [9.077, 0.609, 2.903], [9.508, 4.822, 6.955], [8.707, 3.652, 9.147], [1.504, 1.014, 3.677], [1.232, 7.593, 2.22], [2.986, 5.649, 0.868], [5.636, 9.396, 4.418], [3.492, 6.058, 3.558], [6.543, 9.084, 1.977]], "Si": [[7.619, 2.919, 0.022], [5.667, 0.125, 2.958], [9.81, 7.186, 1.531], [0.967, 9.325, 8.448], [9.799, 8.998, 6.273], [5.015, 0.013, 5.822], [9.071, 6.391, 4.254], [1.656, 2.264, 8.958], [9.891, 1.244, 4.125], [8.546, 6.364, 6.74], [2.922, 0.401, 4.025], [6.046, 2.427, 7.187], [1.166, 4.001, 4.08], [6.428, 0.73, 9.587], [3.465, 5.481, 5.215], [6.311, 4.749, 5.345]]}}, "structure_relaxed_by_dft": {"cubic_cell_side_angstrom": 9.97, "positions_angstrom": {"Al": [[6.183, 3.191, 2.621], [5.668, 7.645, 0.696], [9.743, 4.958, 8.781], [3.122, 7.291, 9.939], [8.738, 3.773, 5.771], [3.132, 2.61, 6.216], [7.318, 5.7, 1.554], [3.962, 1.823, 1.243], [1.494, 4.655, 0.97], [2.846, 7.573, 2.801], [5.318, 7.021, 7.292], [8.275, 9.8, 1.639], [4.22, 5.128, 2.144], [2.762, 8.279, 6.02], [8.052, 7.911, 8.942]], "N": [[8.595, 6.646, 2.644], [6.54, 2.215, 8.801], [1.449, 9.177, 6.818], [7.899, 5.517, 5.221], [7.293, 3.856, 1.366], [9.87, 2.906, 4.586], [2.643, 3.982, 5.038], [9.29, 7.52, 5.616], [3.66, 0.958, 5.418], [6.993, 3.38, 6.184], [5.027, 5.677, 5.984]], "O": [[7.229, 6.849, 0.177], [2.825, 8.715, 4.197], [2.593, 6.589, 6.014], [1.79, 8.235, 9.323], [0.468, 5.498, 4.251], [9.408, 0.333, 5.411], [3.969, 0.591, 2.709], [1.522, 3.877, 2.493], [4.546, 2.97, 7.126], [4.652, 7.188, 9.012], [6.71, 9.151, 9.229], [0.831, 0.838, 9.143], [6.369, 1.544, 3.054], [9.212, 6.631, 8.332], [5.596, 6.142, 1.781], [9.146, 8.497, 0.714], [0.177, 5.836, 0.573], [3.899, 8.046, 1.408], [5.839, 4.355, 3.846], [6.071, 0.807, 6.706], [4.496, 8.57, 6.573], [1.908, 2.36, 7.404], [7.114, 7.108, 7.369], [7.801, 1.204, 0.558], [2.742, 2.145, 0.155], [4.498, 3.363, 1.923], [1.156, 3.845, 9.377], [5.115, 0.764, 0.53], [9.273, 9.084, 7.935], [9.098, 0.619, 2.893], [9.511, 4.846, 6.961], [8.681, 3.651, 9.095], [1.508, 1.011, 3.696], [1.219, 7.589, 2.232], [2.966, 5.649, 0.848], [5.629, 9.383, 4.41], [3.486, 6.054, 3.547], [6.547, 9.09, 1.98]], "Si": [[7.613, 2.927, 0.008], [5.674, 0.129, 2.959], [9.798, 7.178, 1.542], [0.97, 9.333, 8.45], [9.807, 8.998, 6.276], [5.018, 0.01, 5.816], [9.06, 6.391, 4.26], [1.661, 2.268, 8.959], [9.889, 1.251, 4.136], [8.573, 6.355, 6.749], [2.927, 0.406, 4.034], [6.041, 2.422, 7.186], [1.169, 4.019, 4.089], [6.434, 0.727, 9.595], [3.466, 5.488, 5.217], [6.327, 4.747, 5.345]]}}, "run_times": ["a learned potential's quench at 7 K/ps in LAMMPS, 4 melts to a run, 4 runs (399 to 401 atoms): 5,234 to 6,358 s each on 4 vCPUs (AMD EPYC).", "a learned potential's quench of 6 small cells in LAMMPS (80 atoms): 335 s on 4 vCPUs (AMD EPYC).", "r²SCAN relaxation, 6 runs (78 to 83 atoms): 9 to 57 s each on 16 vCPUs (AMD EPYC, Intel Xeon).", "r²SCAN single point, 6 runs (78 to 83 atoms): 4 to 16 s each on 16 vCPUs (AMD EPYC, Intel Xeon).", "HSE06 single point, 6 runs (78 to 83 atoms): 12 to 31 s each on 16 vCPUs (AMD EPYC, Intel Xeon)."]}